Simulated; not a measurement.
{"series": "Selective deposition: MoO₂Cl₂ [dichlorodioxomolybdenum] on a layer of each inhibitor on amorphous HfO₂ with 6.7 F per nm²", "what_changes": "the inhibitor", "about": "These values are gathered from the members' own records, and the series may have further members that aren't given here. A pair of members is compared in the methods that have both. The methods disagree on it if two put it in opposite orders, each by more than any stated margin, and it's otherwise too close to tell if one is within that margin. Signs are counted likewise. A percentage is null where the mean size is within the margin. Agreement between methods doesn't show that they're right.", "quantities": [{"quantity": "the whole precursor's adsorption energy on the full layer, in eV", "methods_and_checks": ["Plane-wave PAW DFT on slabs in the DFT code. Learned potentials proposed the structures, r²SCAN+rVV10 converged them, and any other method is a single point on those. Energies have no zero-point terms. Each member has the fastest of its searched reactions, by transition-state theory at 250 °C and 10 Pa, so the sort can change along the series. A product can fall back until its by-product leaves, or until a further step uses it up, which is assumed to take a second. An H atom that splits off an arriving molecule on a metal is assumed not to return. The layer is one packing in a small periodic cell, on an ideal slab, and a missing molecule repeats in every cell. A real layer has a range of gaps, and boundaries and dirt, and can spread aside to make room. A co-reactant can also change it, as by hydrolysing a silane's remaining ligands. So these numbers don't say whether a real film grows. No barrier in a layer has been checked against a measurement. Forty cases on layers were searched again, from another seed and with twice the effort. In r²SCAN+rVV10, 76 bound states moved by 0.06 eV on average (5% of the binding), and three were lower by 0.2 to 0.9 eV. 126 reactions' tops moved by 0.15 eV (13% of their mean distance from the gas's level): 12 were lower by 0.2 to 1.3 eV, and 14 higher by 0.2 to 1.0. So the fastest rate at 250 °C moved over a hundredfold on 17 of 75 faces. Both searches share their potentials and their rules for sites, and can miss the same path. These are calculated steps on ideal slabs, and no forecast of whether or where a film grows, even where the methods agree. A rule that we built on such steps called 22 of 50 published cases of selective deposition rightly (44%), where always saying “no selectivity” gets 25."], "members": [{"member": "BuSH [butanethiol]", "r²SCAN+rVV10": -0.98, "rev-vdW-DF2": -0.85, "optB88-vdW": -0.99, "HSE06-D3(BJ)": -1.19}, {"member": "SiMe₃(NMe₂) [(dimethylamino)trimethylsilane]", "r²SCAN+rVV10": -1.37, "rev-vdW-DF2": -1.0, "optB88-vdW": -1.22, "HSE06-D3(BJ)": -1.38, "ωB97M-V": -1.29}], "agreement": {"margin": 0.1, "all methods": {"on_each_member's_sign": {"agree": 2, "disagree": 0}, "on_each_pair's_order": {"agree": 1, "disagree": 0}}, "rev-vdW-DF2 against r²SCAN+rVV10": {"on_each_member's_sign": {"agree": 2, "disagree": 0}, "on_each_pair's_order": {"agree": 1, "disagree": 0}, "mean_difference": 0.25, "mean_absolute_difference_as_percent_of_the_mean_size": 21.3, "mean_absolute_difference_in_changes_between_members_as_percent_of_their_mean_size": 61.5}, "optB88-vdW against r²SCAN+rVV10": {"on_each_member's_sign": {"agree": 2, "disagree": 0}, "on_each_pair's_order": {"agree": 1, "disagree": 0}, "mean_difference": 0.07, "mean_absolute_difference_as_percent_of_the_mean_size": 6.8, "mean_absolute_difference_in_changes_between_members_as_percent_of_their_mean_size": 41.0}, "HSE06-D3(BJ) against r²SCAN+rVV10": {"on_each_member's_sign": {"agree": 2, "disagree": 0}, "on_each_pair's_order": {"agree": 1, "disagree": 0}, "mean_difference": -0.11, "mean_absolute_difference_as_percent_of_the_mean_size": 9.4, "mean_absolute_difference_in_changes_between_members_as_percent_of_their_mean_size": 51.3}}}, {"quantity": "the energy of the fastest reaction's top on the full layer, from the reactants, in eV", "methods_and_checks": ["Plane-wave PAW DFT on slabs in the DFT code. Learned potentials proposed the structures, r²SCAN+rVV10 converged them, and any other method is a single point on those. Energies have no zero-point terms. Each member has the fastest of its searched reactions, by transition-state theory at 250 °C and 10 Pa, so the sort can change along the series. A product can fall back until its by-product leaves, or until a further step uses it up, which is assumed to take a second. An H atom that splits off an arriving molecule on a metal is assumed not to return. The layer is one packing in a small periodic cell, on an ideal slab, and a missing molecule repeats in every cell. A real layer has a range of gaps, and boundaries and dirt, and can spread aside to make room. A co-reactant can also change it, as by hydrolysing a silane's remaining ligands. So these numbers don't say whether a real film grows. No barrier in a layer has been checked against a measurement. Forty cases on layers were searched again, from another seed and with twice the effort. In r²SCAN+rVV10, 76 bound states moved by 0.06 eV on average (5% of the binding), and three were lower by 0.2 to 0.9 eV. 126 reactions' tops moved by 0.15 eV (13% of their mean distance from the gas's level): 12 were lower by 0.2 to 1.3 eV, and 14 higher by 0.2 to 1.0. So the fastest rate at 250 °C moved over a hundredfold on 17 of 75 faces. Both searches share their potentials and their rules for sites, and can miss the same path. These are calculated steps on ideal slabs, and no forecast of whether or where a film grows, even where the methods agree. A rule that we built on such steps called 22 of 50 published cases of selective deposition rightly (44%), where always saying “no selectivity” gets 25."], "members": [{"member": "BuSH [butanethiol]", "note": "[C₄H₉S]* + MoO₂Cl₂ → Cl* + [C₄H₉S]MoO₂Cl, where the inhibitor's group is in square brackets.", "r²SCAN+rVV10": -0.68, "rev-vdW-DF2": -0.52, "optB88-vdW": -0.65, "HSE06-D3(BJ)": -0.94}, {"member": "SiMe₃(NMe₂) [(dimethylamino)trimethylsilane]", "note": "[C₂H₆N]* + MoO₂Cl₂ → Cl* + [C₂H₆N]MoO₂Cl, where the inhibitor's group is in square brackets. Its top is a constrained structure, and no saddle. Somewhere on its path other bonds changed too, or an inhibitor was pushed up.", "r²SCAN+rVV10": -0.11, "rev-vdW-DF2": 0.11, "optB88-vdW": -0.08, "HSE06-D3(BJ)": -0.16, "ωB97M-V": -0.15}], "agreement": {"margin": 0.1, "all methods": {"on_each_member's_sign": {"agree": 1, "disagree": 1}, "on_each_pair's_order": {"agree": 1, "disagree": 0}}, "rev-vdW-DF2 against r²SCAN+rVV10": {"on_each_member's_sign": {"agree": 1, "disagree": 1}, "on_each_pair's_order": {"agree": 1, "disagree": 0}, "mean_difference": 0.19, "mean_absolute_difference_as_percent_of_the_mean_size": 48.1, "mean_absolute_difference_in_changes_between_members_as_percent_of_their_mean_size": 10.5}, "optB88-vdW against r²SCAN+rVV10": {"on_each_member's_sign": {"agree": 1, "disagree": 0, "too_close_to_tell": 1}, "on_each_pair's_order": {"agree": 1, "disagree": 0}, "mean_difference": 0.03, "mean_absolute_difference_as_percent_of_the_mean_size": 7.6, "mean_absolute_difference_in_changes_between_members_as_percent_of_their_mean_size": 0.0}, "HSE06-D3(BJ) against r²SCAN+rVV10": {"on_each_member's_sign": {"agree": 2, "disagree": 0}, "on_each_pair's_order": {"agree": 1, "disagree": 0}, "mean_difference": -0.155, "mean_absolute_difference_as_percent_of_the_mean_size": 39.2, "mean_absolute_difference_in_changes_between_members_as_percent_of_their_mean_size": 36.8}}}, {"quantity": "the whole precursor's adsorption energy on the layer with one molecule missing, in eV", "methods_and_checks": ["Plane-wave PAW DFT on slabs in the DFT code. Learned potentials proposed the structures, r²SCAN+rVV10 converged them, and any other method is a single point on those. Energies have no zero-point terms. Each member has the fastest of its searched reactions, by transition-state theory at 250 °C and 10 Pa, so the sort can change along the series. A product can fall back until its by-product leaves, or until a further step uses it up, which is assumed to take a second. An H atom that splits off an arriving molecule on a metal is assumed not to return. The layer is one packing in a small periodic cell, on an ideal slab, and a missing molecule repeats in every cell. A real layer has a range of gaps, and boundaries and dirt, and can spread aside to make room. A co-reactant can also change it, as by hydrolysing a silane's remaining ligands. So these numbers don't say whether a real film grows. No barrier in a layer has been checked against a measurement. Forty cases on layers were searched again, from another seed and with twice the effort. In r²SCAN+rVV10, 76 bound states moved by 0.06 eV on average (5% of the binding), and three were lower by 0.2 to 0.9 eV. 126 reactions' tops moved by 0.15 eV (13% of their mean distance from the gas's level): 12 were lower by 0.2 to 1.3 eV, and 14 higher by 0.2 to 1.0. So the fastest rate at 250 °C moved over a hundredfold on 17 of 75 faces. Both searches share their potentials and their rules for sites, and can miss the same path. These are calculated steps on ideal slabs, and no forecast of whether or where a film grows, even where the methods agree. A rule that we built on such steps called 22 of 50 published cases of selective deposition rightly (44%), where always saying “no selectivity” gets 25."], "members": [{"member": "BuSH [butanethiol]", "r²SCAN+rVV10": -1.13, "rev-vdW-DF2": -0.82, "optB88-vdW": -1.09, "HSE06-D3(BJ)": -1.12, "ωB97M-V": -1.09}, {"member": "SiMe₃(NMe₂) [(dimethylamino)trimethylsilane]", "r²SCAN+rVV10": -1.43, "rev-vdW-DF2": -1.07, "optB88-vdW": -1.29, "HSE06-D3(BJ)": -1.49, "ωB97M-V": -1.35}], "agreement": {"margin": 0.1, "all methods": {"on_each_member's_sign": {"agree": 2, "disagree": 0}, "on_each_pair's_order": {"agree": 1, "disagree": 0}}, "rev-vdW-DF2 against r²SCAN+rVV10": {"on_each_member's_sign": {"agree": 2, "disagree": 0}, "on_each_pair's_order": {"agree": 1, "disagree": 0}, "mean_difference": 0.335, "mean_absolute_difference_as_percent_of_the_mean_size": 26.2, "mean_absolute_difference_in_changes_between_members_as_percent_of_their_mean_size": 16.7}, "optB88-vdW against r²SCAN+rVV10": {"on_each_member's_sign": {"agree": 2, "disagree": 0}, "on_each_pair's_order": {"agree": 1, "disagree": 0}, "mean_difference": 0.09, "mean_absolute_difference_as_percent_of_the_mean_size": 7.0, "mean_absolute_difference_in_changes_between_members_as_percent_of_their_mean_size": 33.3}, "HSE06-D3(BJ) against r²SCAN+rVV10": {"on_each_member's_sign": {"agree": 2, "disagree": 0}, "on_each_pair's_order": {"agree": 1, "disagree": 0}, "mean_difference": -0.025, "mean_absolute_difference_as_percent_of_the_mean_size": 2.7, "mean_absolute_difference_in_changes_between_members_as_percent_of_their_mean_size": 23.3}, "ωB97M-V against r²SCAN+rVV10": {"on_each_member's_sign": {"agree": 2, "disagree": 0}, "on_each_pair's_order": {"agree": 1, "disagree": 0}, "mean_difference": 0.06, "mean_absolute_difference_as_percent_of_the_mean_size": 4.7, "mean_absolute_difference_in_changes_between_members_as_percent_of_their_mean_size": 13.3}}}, {"quantity": "the energy of the fastest reaction's top on the layer with one molecule missing, from the reactants, in eV", "methods_and_checks": ["Plane-wave PAW DFT on slabs in the DFT code. Learned potentials proposed the structures, r²SCAN+rVV10 converged them, and any other method is a single point on those. Energies have no zero-point terms. Each member has the fastest of its searched reactions, by transition-state theory at 250 °C and 10 Pa, so the sort can change along the series. A product can fall back until its by-product leaves, or until a further step uses it up, which is assumed to take a second. An H atom that splits off an arriving molecule on a metal is assumed not to return. The layer is one packing in a small periodic cell, on an ideal slab, and a missing molecule repeats in every cell. A real layer has a range of gaps, and boundaries and dirt, and can spread aside to make room. A co-reactant can also change it, as by hydrolysing a silane's remaining ligands. So these numbers don't say whether a real film grows. No barrier in a layer has been checked against a measurement. Forty cases on layers were searched again, from another seed and with twice the effort. In r²SCAN+rVV10, 76 bound states moved by 0.06 eV on average (5% of the binding), and three were lower by 0.2 to 0.9 eV. 126 reactions' tops moved by 0.15 eV (13% of their mean distance from the gas's level): 12 were lower by 0.2 to 1.3 eV, and 14 higher by 0.2 to 1.0. So the fastest rate at 250 °C moved over a hundredfold on 17 of 75 faces. Both searches share their potentials and their rules for sites, and can miss the same path. These are calculated steps on ideal slabs, and no forecast of whether or where a film grows, even where the methods agree. A rule that we built on such steps called 22 of 50 published cases of selective deposition rightly (44%), where always saying “no selectivity” gets 25."], "members": [{"member": "BuSH [butanethiol]", "note": "[C₄H₉S]* + MoO₂Cl₂ → Cl* + [C₄H₉S]MoO₂Cl, where the inhibitor's group is in square brackets. Its top is a constrained structure, and no saddle. Somewhere on its path other bonds changed too, or an inhibitor was pushed up.", "r²SCAN+rVV10": -0.35, "rev-vdW-DF2": -0.22, "optB88-vdW": -0.42, "HSE06-D3(BJ)": -0.47, "ωB97M-V": -0.34}, {"member": "SiMe₃(NMe₂) [(dimethylamino)trimethylsilane]", "note": "MoO₂Cl₂ → MoO₂Cl* + Cl*.", "r²SCAN+rVV10": -0.63, "rev-vdW-DF2": -0.19, "optB88-vdW": -0.38, "HSE06-D3(BJ)": -0.75, "ωB97M-V": -0.52}], "agreement": {"margin": 0.1, "all methods": {"on_each_member's_sign": {"agree": 2, "disagree": 0}, "on_each_pair's_order": {"agree": 0, "disagree": 0, "too_close_to_tell": 1}}, "rev-vdW-DF2 against r²SCAN+rVV10": {"on_each_member's_sign": {"agree": 2, "disagree": 0}, "on_each_pair's_order": {"agree": 0, "disagree": 0, "too_close_to_tell": 1}, "mean_difference": 0.285, "mean_absolute_difference_as_percent_of_the_mean_size": 58.2, "mean_absolute_difference_in_changes_between_members_as_percent_of_their_mean_size": 110.7}, "optB88-vdW against r²SCAN+rVV10": {"on_each_member's_sign": {"agree": 2, "disagree": 0}, "on_each_pair's_order": {"agree": 0, "disagree": 0, "too_close_to_tell": 1}, "mean_difference": 0.09, "mean_absolute_difference_as_percent_of_the_mean_size": 32.7, "mean_absolute_difference_in_changes_between_members_as_percent_of_their_mean_size": 114.3}, "HSE06-D3(BJ) against r²SCAN+rVV10": {"on_each_member's_sign": {"agree": 2, "disagree": 0}, "on_each_pair's_order": {"agree": 1, "disagree": 0}, "mean_difference": -0.12, "mean_absolute_difference_as_percent_of_the_mean_size": 24.5, "mean_absolute_difference_in_changes_between_members_as_percent_of_their_mean_size": 0.0}, "ωB97M-V against r²SCAN+rVV10": {"on_each_member's_sign": {"agree": 2, "disagree": 0}, "on_each_pair's_order": {"agree": 1, "disagree": 0}, "mean_difference": 0.06, "mean_absolute_difference_as_percent_of_the_mean_size": 12.2, "mean_absolute_difference_in_changes_between_members_as_percent_of_their_mean_size": 35.7}}}]}